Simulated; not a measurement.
{"series": "Adsorption of the compounds M(NMe2)4 on Si(110), with one H on each top Si atom", "what_changes": "the central atom M", "about": "These values are gathered from the members' own records, and the series may have further members that aren't given here. A pair of members is compared in the methods that have both. The methods disagree on it if two put it in opposite orders, each by more than any stated margin, and it's otherwise too close to tell if one is within that margin. Signs are counted likewise. A percentage is null where the mean size is within the margin. Agreement between methods doesn't show that they're right.", "quantities": [{"quantity": "adsorption energy, in eV", "methods_and_checks": ["Plane-wave PAW DFT, with one adsorbate in a periodic slab's cell. A learned potential proposed the poses, r²SCAN+rVV10 relaxed the best, and the other functionals took its lowest structure, which they relaxed again on metals and left as it was elsewhere, so another form may be lower in them. Each value is for the lowest structure found in which the adsorbate stays whole, counted from the clean slab and the free adsorbate, and is negative for binding. A member that reacted in every start, or in effect in its lowest structure, is missing. Reactions weren't searched for and no barrier was calculated, so a member with no remark on a lower product may be only metastable too. Members can also differ in their cell, as each one's coverage shows, and unlike surfaces in their slab's thickness and in how fully they're ended."], "members": [{"member": "Ti(NMe2)4", "note": "0.8 per nm²; no bond to the surface; its class is unchecked against measurements", "r²SCAN+rVV10": -0.56, "rev-vdW-DF2": -0.54, "RPBE-D3": -0.54, "HSE06-D3": -0.68, "ωB97M-V": -0.67}, {"member": "Zr(NMe2)4", "note": "0.8 per nm²; no bond to the surface; its class is unchecked against measurements", "r²SCAN+rVV10": -0.6, "rev-vdW-DF2": -0.57, "RPBE-D3": -0.6, "HSE06-D3": -0.72, "ωB97M-V": -0.71}, {"member": "Sn(NMe2)4", "note": "0.8 per nm²; no bond to the surface; its class is unchecked against measurements", "r²SCAN+rVV10": -0.56, "rev-vdW-DF2": -0.56, "RPBE-D3": -0.55, "HSE06-D3": -0.69, "ωB97M-V": -0.7}], "agreement": {"margin": 0.05, "all methods": {"on_each_member's_sign": {"agree": 3, "disagree": 0}, "on_each_pair's_order": {"agree": 0, "disagree": 0, "too_close_to_tell": 3}}, "rev-vdW-DF2 against r²SCAN+rVV10": {"on_each_member's_sign": {"agree": 3, "disagree": 0}, "on_each_pair's_order": {"agree": 0, "disagree": 0, "too_close_to_tell": 3}, "mean_difference": 0.0167, "mean_absolute_difference_as_percent_of_the_mean_size": 2.9, "mean_absolute_difference_in_changes_between_members_as_percent_of_their_mean_size": null}, "RPBE-D3 against r²SCAN+rVV10": {"on_each_member's_sign": {"agree": 3, "disagree": 0}, "on_each_pair's_order": {"agree": 0, "disagree": 0, "too_close_to_tell": 3}, "mean_difference": 0.01, "mean_absolute_difference_as_percent_of_the_mean_size": 1.7, "mean_absolute_difference_in_changes_between_members_as_percent_of_their_mean_size": null}, "HSE06-D3 against r²SCAN+rVV10": {"on_each_member's_sign": {"agree": 3, "disagree": 0}, "on_each_pair's_order": {"agree": 0, "disagree": 0, "too_close_to_tell": 3}, "mean_difference": -0.123, "mean_absolute_difference_as_percent_of_the_mean_size": 21.5, "mean_absolute_difference_in_changes_between_members_as_percent_of_their_mean_size": null}, "ωB97M-V against r²SCAN+rVV10": {"on_each_member's_sign": {"agree": 3, "disagree": 0}, "on_each_pair's_order": {"agree": 0, "disagree": 0, "too_close_to_tell": 3}, "mean_difference": -0.12, "mean_absolute_difference_as_percent_of_the_mean_size": 20.9, "mean_absolute_difference_in_changes_between_members_as_percent_of_their_mean_size": null}}}]}